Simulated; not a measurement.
{"formula": "Ra3In2UO9", "space_group": "P-3m1", "property": "effective masses", "method": {"name": "r²SCAN without spin–orbit coupling or phonons, as the bare bands' conductivity masses, averaged over each edge's carriers at 300 K", "program": "The DFT code and BoltzTraP2 26.3.1"}, "notes": ["A carrier's mass is the harmonic mean over directions.", "The distance to the next band is the least at one k-point, among the states within 0.1 eV of the edge.", "A density-of-states mass gives the effective density of states at 300 K, and can lie under the conductivity mass where a band isn't parabolic.", "Values are capped at 50 mₑ. A heavier mass is only rough, and the interpolation's noise can make it far too light.", "In reality an actinide's 5f bands are much changed by spin–orbit coupling and by correlation, which are left out, so the figures for any edge that is made of them are only a rough guide.", "The remaining notes are on the crystal's structure and ground state.", "Nearly all the compounds of Ra from which the hull is built are copies of like elements' compounds, so a missing competing phase is likelier than usual.", "Where empty 5f levels set the gap, that in r²SCAN can be far narrower than a hybrid functional's, and we haven't tested it against measurement.", "With spin–orbit coupling a gap in r²SCAN is usually too narrow, so it needn't be nearer the real one than the gap without."], "caution": "Some of these results are doubtful; see the notes after them.", "structure": {"cell": {"a": 6.079, "c": 7.478}, "sites": [["Ra", "1a", 0, 0, 0], ["Ra", "2d", "1/3", "2/3", 0.3096], ["In", "2d", "1/3", "2/3", 0.8408], ["U", "1b", 0, 0, 0.5], ["O", "3e", 0.5, 0, 0], ["O", "6i", 0.1622, 0.8378, 0.6604]], "relaxed_in": "r²SCAN", "starting_structure": "a guess, made by putting other elements into another crystal's structure, with its cell estimated from like compounds, by learned potentials and a fit to DFT's volumes"}, "values": {"electron_mass_mₑ": "over 50", "electron_masses_by_direction_mₑ": {"in the ab plane": "over 50", "along c": 27}, "electron_density_of_states_mass_mₑ": 27, "effective_density_of_conduction_states_at_300_K_per_cm3": 3.6e+21, "conduction_bottom_at": "A", "distance_to_the_next_conduction_band_eV": 0.79, "hole_mass_mₑ": 2.6, "hole_masses_by_direction_mₑ": {"in the ab plane": 1.8, "along c": 47}, "hole_density_of_states_mass_mₑ": 5.1, "effective_density_of_valence_states_at_300_K_per_cm3": 2.9e+20, "valence_top_at": "Γ", "distance_to_the_next_valence_band_eV": 0.0}, "ground_state": {"method": "r²SCAN", "program": "dft", "energy_above_hull_meV_per_atom": 0, "magnetic_order": "none"}, "notes_on_the_results": {"notes": ["Electrons, whose edge lies at A: 850 mₑ in the ab plane and 26.6 along c, with a harmonic mean of 75. Their density-of-states mass, with all bands and valleys, is 27.4 mₑ. At the edge's own wavevector, the next band lies 0.86 eV higher. Among the states within 0.1 eV of the edge, that vertical distance falls to about 0.79 eV.", "Two bands meet at the valence top, to within 5 meV.", "With spin–orbit coupling the conduction bottom is at H, so the electrons' masses may differ from these.", "The gap of these bands, 1.62 eV, is well under HSE06's with spin–orbit coupling, 2.95, so their edges may be other states than the real ones, or have other shapes."], "on_the_method": {"known_error": "We have no test on bands as narrow as its electrons', whose masses depend strongly on the functional, and whose real carriers often hop as small polarons."}}, "run_times": {"this_property": ["r²SCAN single point with band energies, 2 runs (15 atoms, 36 k-points): 16 s (bands at 1 k-point) and 23 s (bands at 38 k-points) on 4 vCPUs (Intel Xeon).", "r²SCAN single point with band energies, 5 runs (15 atoms, 36 k-points): from 20 s (bands at 88 k-points) to 35 s (bands at 320 k-points) on 16 vCPUs (Intel Xeon), summing to 2.2 min.", "BoltzTraP2, band interpolation and Boltzmann transport (15 atoms, 6 bands, 470 irreducible k-points): 17 s on 4 vCPUs (AMD EPYC).", "Together these used 39 vCPU-minutes."]}}